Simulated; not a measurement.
{"formula": "Pb4GdSb3O13", "space_group": "R3m", "property": "orbital make-up of the electronic states", "method": {"name": "r²SCAN, with Löwdin's projections of the states", "program": "our DFT code", "known_error": "In our tests on 61 crystals, our DFT code and VASP agreed within 0.05 eV on a centre and 1 point on a share nine times in ten, but another choice of orbitals often changes a share by 10 to 60% of itself, and typically moves a centre by 0.1 eV, or by 0.3 for an early metal's d and 0.7 for a metal's p."}, "notes": ["Our DFT code projects the states on free atoms' orbitals, made orthogonal by Löwdin's method, and our own script averages over energy, so counts and shares are approximate.", "A shell's centre is the mean energy of the middle 80% of its filled states, over all its element's atoms, and its marks are the means around their 10% and 90% points. Its count includes its share of the bonds, so a formally empty shell has one too.", "What a shell has below the lowest energy that is counted, as in the 2s bands of N, O and F, is left out, so its count can be short.", "r²SCAN puts Gd's filled 4f states about 3 eV too high, and its empty ones too low.", "Energies are from the valence-band top, and states are counted down to −12 eV, or −17 for Pb 6s and Sb 5s. A shell may have gaps between its marks, so its centre is a mean and needn't be a level. Weight in a distant band can pull a mark far out, and the centre too.", "The shares of the highest filled and the lowest empty state are means over any states that are degenerate with them. Those within 0.3 eV can differ, since a flatter band nearby can outweigh that state.", "The rest of the states lies in shells that aren't named, such as most elements' outer s, or in no orbital, as between the atoms. Most metals' empty p shells aren't projected on, so their neighbours' counts and shares take in part of that weight.", "The d shell of Gd is wide enough to take in part of the neighbours' states, so its weight in the filled states can be too high.", "These states are calculated without spin–orbit coupling, which would split Gd 4f, Pb 6p and Sb 5p.", "The remaining notes are on the crystal's structure and ground state.", "The gap in r²SCAN is typically 20 to 30% too narrow, by our tests.", "With spin–orbit coupling a gap in r²SCAN is usually too narrow, so it needn't be nearer the real one than the gap without.", "r²SCAN can choose the wrong magnetic order, or give one to a crystal that really has none."], "caution": "The crystal's structure or ground state is in some doubt; see the notes after the results.", "structure": {"cell": {"a": 7.573, "c": 18.729}, "sites": [["Pb", "3a", 0, 0, 0], ["Pb", "9b", 0.1648, 0.8352, 0.83], ["Gd", "3a", 0, 0, 0.4983], ["Sb", "9b", 0.1672, 0.8328, 0.3317], ["O", "3a", 0, 0, 0.8781], ["O", "9b", 0.1309, 0.8691, 0.6789], ["O", "9b", 0.1512, 0.8488, 0.436], ["O", "9b", 0.1869, 0.8131, 0.2289], ["O", "9b", 0.2023, 0.7977, 0.9856]], "relaxed_in": "r²SCAN", "starting_structure": "a guess, made by putting other elements into another crystal's structure, and relaxing or resizing it with learned potentials"}, "values": {"filled_shells": {"Pb 6s": {"electrons_per_atom": 1.8, "centre_eV": -5.51, "lower_mark_eV": -7.5, "upper_mark_eV": -0.4}, "Pb 6p": {"electrons_per_atom": 1.0, "centre_eV": -2.91, "lower_mark_eV": -5.2, "upper_mark_eV": -1.1}, "Gd 5d": {"electrons_per_atom": 1.2, "centre_eV": -3.05, "lower_mark_eV": -6.2, "upper_mark_eV": -0.8}, "Gd 4f": {"electrons_per_atom": 7.1, "centre_eV": -2.02, "lower_mark_eV": -2.5, "upper_mark_eV": -1.3}, "Sb 5s": {"electrons_per_atom": 0.7, "centre_eV": -8.22, "lower_mark_eV": -9.2, "upper_mark_eV": -5.3}, "Sb 5p": {"electrons_per_atom": 1.1, "centre_eV": -4.77, "lower_mark_eV": -6.8, "upper_mark_eV": -2.9}, "O 2p": {"electrons_per_atom": 5.0, "centre_eV": -2.42, "lower_mark_eV": -5.8, "upper_mark_eV": -0.7}}, "shares_within_0.3_eV_of_the_valence_band_top_percent": {"O 2p": 71, "Pb 6s": 20, "Pb 6p": 3, "Gd 4f": 2, "Gd 5d": 1, "the rest": 2}, "shares_within_0.3_eV_of_the_conduction_band_bottom_percent": {"Pb 6p": 67, "O 2p": 9, "Pb 6s": 4, "Sb 5s": 3, "Sb 5p": 2, "the rest": 15}, "shares_of_the_highest_filled_state_percent": {"O 2p": 71, "Pb 6s": 20, "Gd 4f": 4, "Pb 6p": 3, "the rest": 2}, "shares_of_the_lowest_empty_state_percent": {"Pb 6p": 69, "O 2p": 7, "Sb 5s": 3, "Pb 6s": 2, "Sb 5p": 2, "the rest": 16}, "other_spins_edge_below_the_valence_band_top_eV": 0.11, "other_spins_edge_above_the_conduction_band_bottom_eV": 0.0, "top_and_bottom_have_opposite_spins": false}, "ground_state": {"method": "r²SCAN", "program": "our DFT code", "energy_above_hull_meV_per_atom": 0, "magnetic_order": "ferromagnetic", "kind_of_order_is_decided_in_this_method": false}, "notes_on_the_results": {"notes": ["The remaining notes are on the crystal's structure and ground state.", "The magnetic order is undecided, since the lowest states are too close to rank with confidence. The spins lie 7.6 Å or more apart and hardly couple, so they would be paramagnetic at all but the lowest temperatures."]}, "run_times": {"this_property": ["Our DFT code, r²SCAN single point with density of states (21 atoms, 4×4×4 k-mesh, 9×9×9 k-mesh for the density of states, spin-polarised): 86 s on 16 vCPUs (Intel Xeon)."]}}